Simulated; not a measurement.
{"title": "Diffusion of S through TiSi₂, as an interstitial", "series": ["Light impurities in TiSi₂, between the sites", "S in silicides, between the sites"], "method": "Plane-wave PAW DFT in VASP 6.6.1, in a neutral periodic cell of the ideal crystal, of fixed size, with no spin–orbit coupling. The supercells have no spin, though PBEsol tested the guest's main structures for a moment. The learned potentials PET-OMat-S 1.0 and PET-MAD-S 1.6 proposed structures and shaped the optimiser's steps, and give none of the values. r²SCAN relaxed them with quicker settings: a coarse 2×2×2 k-mesh, a smearing of 0.2 eV, a cutoff of 400 eV, and softer PAW datasets, some with fewer semicore shells. Those also gave the guest's force constants, by central differences with the host held still. Its final energies are single points at 500 eV, with the recommended or harder datasets, on a 5×5×5 mesh in the coarse mesh's density (Harris's energy), extrapolated from a smearing of 0.1 eV to none. For those each structure was given any symmetry that it had within 0.1 Å, and stretched to those datasets' lattice, which was relaxed at 800 eV. r²SCAN+rVV10, PBEsol and RPBE gave single points at those structures on the coarse mesh, stretched to each one's own lattice (for r²SCAN+rVV10 only to first order, by the pressure), and take r²SCAN's correction for the mesh and its force constants. Each relaxed its own gases and elements.", "search": "Between them the potentials found 35 forms and tried 173 paths. r²SCAN's runs on those that could matter numbered 51 for single points, 3 for relaxations and 3 for searches for saddles. Each new saddle that converged was followed down to its ends. Twenty random cases were searched again, harder and from another seed but with the same potentials. They gave no path that was over 0.02 eV (1%) lower. The guest may push out a host atom that stays near, but the crystal has no other defect. In a real film, grain boundaries are often much faster than the lattice.", "definitions": "A migration barrier is the highest saddle of the lowest path found on which the guest can travel without end in those directions, over its lowest form. Directions are on the conventional cell's three axes. The diffusivity is a lone interstitial's, from harmonic transition-state theory for each hop found, summed over the crystal's network of them. It counts only the guest's own vibrations, and leaves out the host's, tunnelling, recrossing, expansion, melting and changes of phase. The theory fails where a barrier is under a few kT, and an error of 0.1 eV is 0.75 decades at 400 °C. The activation energy and D₀ are those of the tangent to ln D against 1/kT. The permeability is the interstitials' steady flux times a film's thickness, with 1 bar of each named gas on one side and no guest on the other. It assumes a dilute solution, surfaces in equilibrium with the gases, and that no compound of the guest forms, so under a reactive gas it's only a coefficient, to be scaled down to the guest's real activity. A relaxation volume is the defect's swelling of the crystal at a fixed shape: the rise in the cell's pressure times its volume, over the bulk modulus for an even scaling of the perfect crystal. A free crystal's can differ much where the crystal is anisotropic or its atoms shift under pressure, and a small one even in sign. The strain energy is roughly what the even swelling would release, and hasn't been taken off.", "known_errors": "We found no sound measurement for this sort of guest and host, so these values are unchecked. In tests, a still finer mesh moved barriers by up to 0.04 eV (3%) in eight cases, harder datasets at 600 eV by up to 0.01 eV (1%) in six, and a self-consistent density by as much in five. The fine mesh's own correction can be 0.2 eV (about 10%), so the path that the coarse one chose may not be quite the lowest. The cell's size wasn't tested. Relaxation volumes come from the coarse mesh, and were up to 12% off for five interstitials, and probably about 20% for copper's vacancy, though one doubtful test gave 50%. A hop that seemed to lie well under the highest had only one single point, which can miss its top.", "doubts": ["Some of these results are doubtful; see the notes after them."], "host": {"name": "TiSi₂", "structure": "the C54 phase", "space_group": "Fddd (70)", "r²SCAN lattice constants, Å": [4.783, 8.236, 8.526], "r²SCAN bulk modulus, under a uniform stretch with no relaxation, GPa": 151, "supercell": "96 sites, about 12 Å or more from their images", "formation energy, eV per atom": {"r²SCAN": -0.52, "r²SCAN+rVV10": -0.55, "PBEsol": -0.67, "RPBE": -0.52}, "r²SCAN mean Bader charges, e": {"Ti": 1.23, "Si": -0.62}}, "traps": "In r²SCAN, the Si vacancy binds this guest by 4.94 eV. In r²SCAN, the Ti vacancy binds this guest by 2.21 eV. That vacancy isn't a plain one: with the guest a host atom takes another element's site. With vacancies in equilibrium, r²SCAN has at most about 10^-18 of the guests as interstitials at 400 °C. So a measured diffusivity would be that much lower, unless the guest moves faster with vacancies, which wasn't calculated. Such traps lower the effective diffusivity, but not the steady permeation by interstitials.", "values": {"migration barrier in all three dimensions, eV": {"static": {"r²SCAN": 1.27, "r²SCAN+rVV10": 1.27, "PBEsol": 1.02, "RPBE": 1.1}, "with zero-point energies": {"r²SCAN": 1.26, "r²SCAN+rVV10": 1.26, "PBEsol": 1.01, "RPBE": 1.09}}, "agreement": "r²SCAN, r²SCAN+rVV10, PBEsol and RPBE put the lowest static barrier from 1.02 to 1.27 eV, a spread of 20% of r²SCAN's value.", "diffusivity in the fastest direction": {"direction, in r²SCAN at 400 °C": "along [0 0 1]", "log₁₀ D, with D in m²/s": {"100 °C": {"r²SCAN": -23.6, "r²SCAN+rVV10": -23.5, "PBEsol": -20.3, "RPBE": -21.3}, "400 °C": {"r²SCAN": -16.1, "r²SCAN+rVV10": -16.0, "PBEsol": -14.3, "RPBE": -14.8}, "800 °C": {"r²SCAN": -12.7, "r²SCAN+rVV10": -12.7, "PBEsol": -11.6, "RPBE": -11.9}}, "activation energy at 400 °C, eV": {"r²SCAN": 1.23, "r²SCAN+rVV10": 1.22, "PBEsol": 0.98, "RPBE": 1.06}, "log₁₀ D₀ at 400 °C, with D₀ in m²/s": {"r²SCAN": -6.9, "r²SCAN+rVV10": -6.9, "PBEsol": -6.9, "RPBE": -6.9}}, "diffusivity in the slowest direction": {"direction, in r²SCAN at 400 °C": "along [1 0 0]", "log₁₀ D, with D in m²/s": {"100 °C": {"r²SCAN": -24.1, "r²SCAN+rVV10": -24.0, "PBEsol": -20.8, "RPBE": -21.8}, "400 °C": {"r²SCAN": -16.6, "r²SCAN+rVV10": -16.5, "PBEsol": -14.8, "RPBE": -15.3}, "800 °C": {"r²SCAN": -13.2, "r²SCAN+rVV10": -13.1, "PBEsol": -12.1, "RPBE": -12.4}}, "activation energy at 400 °C, eV": {"r²SCAN": 1.23, "r²SCAN+rVV10": 1.23, "PBEsol": 0.99, "RPBE": 1.06}, "log₁₀ D₀ at 400 °C, with D₀ in m²/s": {"r²SCAN": -7.4, "r²SCAN+rVV10": -7.4, "PBEsol": -7.4, "RPBE": -7.4}}, "log₁₀ of the permeability in the fastest direction, in atoms m⁻¹ s⁻¹": {"under S₂": {"100 °C": {"r²SCAN": -21.9, "r²SCAN+rVV10": -19.7, "PBEsol": -16.5, "RPBE": -24.8}, "400 °C": {"r²SCAN": -4.2, "r²SCAN+rVV10": -3.0, "PBEsol": -1.2, "RPBE": -5.8}, "800 °C": {"r²SCAN": 4.0, "r²SCAN+rVV10": 4.8, "PBEsol": 5.9, "RPBE": 3.0}}, "under H₂S and H₂": {"100 °C": {"r²SCAN": -29.8, "r²SCAN+rVV10": -27.6, "PBEsol": -26.5, "RPBE": -32.1}, "400 °C": {"r²SCAN": -7.6, "r²SCAN+rVV10": -6.3, "PBEsol": -5.7, "RPBE": -8.9}, "800 °C": {"r²SCAN": 2.9, "r²SCAN+rVV10": 3.6, "PBEsol": 4.0, "RPBE": 2.0}}}}, "the lowest form, in r²SCAN": {"form": "The guest is on a site of Si, 0.05 Å from its centre. Site with no atom of its own within 0.7 Å: Si (2.6 Å from the guest). An atom of Si (3.3 Å from the guest) lies off the sites, or shares one. An atom of Si (3.3 Å from the guest) lies off the sites, or shares one.", "guest's nearest atoms' distances, Å": {"Ti": [2.5, 2.5, 2.68, 2.68, 2.74], "Si": [2.62, 2.62, 2.92, 2.92]}, "guest's Bader charge, e": -1.12, "guest's Bader volume, Å³": 18.0, "quanta of the guest's vibrations, meV": [29, 29, 35], "relaxation volume, Å³": 17.0, "strain energy of the fixed cell, eV": 0.1, "atoms around the guest (x y z from it, Å)": "Ti -1.17 -0.80 -2.06; Ti 1.17 -0.80 2.06; Si -1.28 0.58 2.22; Si 1.28 0.58 -2.22; Ti -2.40 1.19 -0.01; Ti 2.40 1.19 0.01; Ti 0.00 -2.74 0.00; Si -2.46 -1.57 0.01; Si 2.46 -1.57 -0.01; Si -1.22 -2.13 2.15; Si 1.22 -2.13 -2.15; Si -1.40 1.75 -2.38; Si 1.40 1.75 2.38; Si -0.94 3.09 -0.62; Si 0.94 3.09 0.62"}, "the highest saddle for travel in all three dimensions, in r²SCAN": {"on a hop in which": "the guest moves 1.84 Å and an atom of Si moves 1.62 Å", "form": "The guest lies 1.36 Å from the nearest site, which is one of Si. Site with no atom of its own within 0.7 Å: Si (1.4 Å from the guest). An atom of Si (2.3 Å from the guest) lies off the sites, or shares one.", "guest's nearest atoms' distances, Å": {"Si": [2.27, 2.28, 2.32, 2.46], "Ti": [2.42, 2.54, 2.63, 2.89, 2.92]}, "guest's Bader charge, e": -1.64, "guest's Bader volume, Å³": 17.7, "quanta of the guest's vibrations across the path, meV": [32, 36], "relaxation volume, Å³": 17.0, "strain energy of the fixed cell, eV": 0.1, "atoms around the guest (x y z from it, Å)": "Si 0.53 -1.45 -1.67; Si 1.62 1.26 0.99; Si -1.86 -0.06 1.38; Ti 1.41 -1.81 0.77; Si 0.03 1.89 -1.57; Ti -2.18 0.28 -1.27; Ti -0.97 2.31 0.78; Ti 2.55 0.27 -1.32; Ti 0.20 0.27 2.90; Si -1.02 -3.16 0.81"}, "path": {"about": "These hops can be repeated without end, with any steps between forms that differ by under 0.35 Å, which are taken to have no barrier and aren't listed. Energies here are r²SCAN's with the quicker settings, which can be 0.1 eV or more off, over form A, which is the lowest. A form with no energy wasn't fully relaxed in DFT, and its shape may be a learned potential's.", "forms": {"A": {"energy, eV": 0.0, "form": "The guest is on a site of Si, 0.05 Å from its centre. Site with no atom of its own within 0.7 Å: Si (2.6 Å from the guest). An atom of Si (3.3 Å from the guest) lies off the sites, or shares one. An atom of Si (3.3 Å from the guest) lies off the sites, or shares one.", "guest's nearest atoms' distances, Å": {"Ti": [2.5, 2.5, 2.68, 2.68, 2.74], "Si": [2.62, 2.62, 2.92, 2.92]}}, "B": {"energy, eV": 0.08, "form": "The guest is on a site of Si, 0.04 Å from its centre. Site with no atom of its own within 0.7 Å: Si (4.2 Å from the guest). An atom of Si (3.9 Å from the guest) lies off the sites, or shares one. An atom of Si (4.8 Å from the guest) lies off the sites, or shares one.", "guest's nearest atoms' distances, Å": {"Ti": [2.47, 2.48, 2.66, 2.67, 2.74], "Si": [2.63, 2.63, 2.74, 2.92, 2.93, 3.19]}}, "C": {"energy, eV": 0.09, "form": "The guest is on a site of Si, 0.06 Å from its centre. Site with no atom of its own within 0.7 Å: Si (4.8 Å from the guest). An atom of Si (3.9 Å from the guest) lies off the sites, or shares one. An atom of Si (5.7 Å from the guest) lies off the sites, or shares one.", "guest's nearest atoms' distances, Å": {"Ti": [2.49, 2.49, 2.63, 2.65, 2.81], "Si": [2.61, 2.62, 2.69, 2.94, 2.99, 3.21, 3.23]}}, "D": {"energy, eV": null, "form": "The guest is on a site of Si, 0.62 Å from its centre. An atom of Si (2.2 Å from the guest) lies off the sites, or shares one.", "guest's nearest atoms' distances, Å": {"Si": [2.16, 2.34, 2.41], "Ti": [2.39, 2.45, 2.64]}}, "E": {"energy, eV": null, "form": "The guest is on a site of Si, 0.35 Å from its centre. Site with no atom of its own within 0.7 Å: Si (3.5 Å from the guest). An atom of Si (2.2 Å from the guest) lies off the sites, or shares one. An atom of Si (4.0 Å from the guest) lies off the sites, or shares one.", "guest's nearest atoms' distances, Å": {"Si": [2.19, 2.47, 2.56], "Ti": [2.47, 2.48, 2.68, 2.7]}}, "F": {"energy, eV": null, "form": "The guest lies 1.55 Å from the nearest site, which is one of Si. Sites with no atom of their own within 0.7 Å: Si (1.5 Å from the guest), Si (1.5 Å from the guest). An atom of Si (2.2 Å from the guest) lies off the sites, or shares one. An atom of Si (2.2 Å from the guest) lies off the sites, or shares one.", "guest's nearest atoms' distances, Å": {"Si": [2.23, 2.24, 2.3, 2.3], "Ti": [2.46, 2.47, 2.63, 2.64]}}}, "hops": [{"from": "A", "to": "B", "top, eV": null, "note": "No saddle was shown to join these forms. The path is a learned potential's or a straight one, which DFT checked only by single points."}, {"from": "B", "to": "C", "top, eV": null, "note": "No saddle was shown to join these forms. The path is a learned potential's or a straight one, which DFT checked only by single points."}, {"from": "C", "to": "D", "top, eV": null, "note": "No saddle was shown to join these forms. The path is a learned potential's or a straight one, which DFT checked only by single points."}, {"from": "E", "to": "F", "in which": "the guest moves 1.84 Å and an atom of Si moves 1.62 Å", "top, eV": 1.26}, {"from": "F", "to": "E", "in which": "the guest moves 1.84 Å and an atom of Si moves 1.62 Å", "top, eV": 1.26}, {"from": "D", "to": "C", "top, eV": null, "note": "No saddle was shown to join these forms. The path is a learned potential's or a straight one, which DFT checked only by single points."}, {"from": "C", "to": "B", "top, eV": null, "note": "No saddle was shown to join these forms. The path is a learned potential's or a straight one, which DFT checked only by single points."}, {"from": "B", "to": "A", "top, eV": null, "note": "No saddle was shown to join these forms. The path is a learned potential's or a straight one, which DFT checked only by single points."}]}, "notes_on_the_results": {"doubts": ["In the lowest interstitial at least one of the host's atoms has left its own site, which may take a high barrier. The values assume that such an atom stays near, though it may go off altogether and leave the guest with a vacancy."]}, "run_times": ["a perfect crystal, relaxed in r²SCAN in VASP, 4 runs (2 to 6 atoms): 74 to 2,178 s each on 32 vCPUs (AMD EPYC, Intel Xeon).", "a perfect crystal, relaxed in PBEsol in VASP, 3 runs (2 to 6 atoms): 35 to 829 s each on 32 vCPUs (AMD EPYC).", "a perfect crystal, relaxed in RPBE in VASP, 3 runs (2 to 6 atoms): 33 to 1,400 s each on 32 vCPUs (AMD EPYC, Intel Xeon).", "a perfect crystal, relaxed in r²SCAN+rVV10 in VASP, 3 runs (2 to 6 atoms): 77 to 1,338 s each on 32 vCPUs (AMD EPYC).", "a reference gas, relaxed in r²SCAN in VASP, with its vibrations, 3 runs (2 to 3 atoms): 197 to 384 s each on 16 vCPUs (AMD EPYC).", "a reference gas, relaxed in PBEsol in VASP, with its vibrations, 3 runs (2 to 3 atoms): 159 to 232 s each on 16 vCPUs (AMD EPYC).", "a reference gas, relaxed in RPBE in VASP, with its vibrations, 3 runs (2 to 3 atoms): 90 to 222 s each on 16 vCPUs (AMD EPYC, Intel Xeon).", "a reference gas, relaxed in r²SCAN+rVV10 in VASP, with its vibrations, 3 runs (2 to 3 atoms): 550 to 1,131 s each on 16 vCPUs (AMD EPYC, Intel Xeon).", "single points in r²SCAN and r²SCAN+rVV10 in VASP, with Bader charges by critic2, and r²SCAN's levels on the fine mesh, 6 runs (96 to 97 atoms): 1,942 to 4,665 s each on 32 vCPUs (AMD EPYC, Intel Xeon).", "a PBEsol single point in VASP, on the coarse mesh, 6 runs (96 to 97 atoms): 360 to 573 s each on 16 vCPUs (AMD EPYC, Intel Xeon).", "a RPBE single point in VASP, on the coarse mesh, 6 runs (96 to 97 atoms): 340 to 787 s each on 16 vCPUs (AMD EPYC, Intel Xeon).", "a search for forms and paths with the learned potential PET-OMat-S 1.0, which only proposes structures (97 atoms): 1,253 s on 8 vCPUs (AMD EPYC).", "a search for forms and paths with the learned potential PET-MAD-S 1.6, which only proposes structures (97 atoms): 1,150 s on 8 vCPUs (AMD EPYC).", "the choice of the next runs, with any further paths from the learned potential PET-OMat-S 1.0, 10 runs: 2 to 3 s each on 4 vCPUs (AMD EPYC, Intel Xeon).", "a r²SCAN single point in VASP, to screen a proposed structure, 51 runs (97 atoms): 261 to 787 s each on 16 vCPUs (AMD EPYC, Intel Xeon).", "a r²SCAN relaxation in VASP, with the guest's force constants, 3 runs (97 atoms): 1,193 to 1,886 s each on 32 vCPUs (AMD EPYC, Intel Xeon).", "a r²SCAN search for a saddle in VASP, with the guest's force constants and a descent to its ends, 3 runs (97 atoms): 1,060 to 3,320 s each on 32 vCPUs (AMD EPYC, Intel Xeon).", "PBEsol single points in VASP, with and without spin, 2 runs (97 atoms): 860 to 1,079 s each on 16 vCPUs (AMD EPYC, Intel Xeon)."]}